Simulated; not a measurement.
{"material": "Pnma TiSi(001) on Pna2₁ ZnGeN₂(100)", "family": "metals on semiconductors and insulators", "design": {"substrate": "ZnGeN2", "film": "TiSi", "fit": 1}, "method": "One abrupt interface between two stoichiometric slabs in vacuum, at 0 K, with the film strained to the substrate. Indices are on the axes of each space group's standard setting. Each crystal was relaxed beforehand in r²SCAN+rVV10 in VASP. The learned potential PET-MAD ranked its faces and endings, and with D3 chose the arrangement, and but for magnetic metals and some other magnets set the film's thinning and inner displacements and each slab's far face, which DFT holds as they are. r²SCAN+rVV10 in our DFT code (PAW, 480 eV, dipole correction) relaxed up to 6 Å on each side of the interface, and the same atoms of each slab alone, for up to three pairs of endings. The values are those of the pair with the highest work of separation less the cost of its two cuts, which is the potential's less what the bare slabs gain in DFT. Band edges are those of the unstrained bulk crystals in HSE06, plus any spin–orbit shift from r²SCAN in VASP, lined up by the atoms' potentials in each slab's middle, and followed to the interface along any field there.", "check_against_measurements": {"summary": "The barriers were compared with published measurements on 249 pairs, whatever face was measured and with a pair's two barriers related by its measured gap, and were 0.45 eV off for electrons and 0.53 for holes (root mean square), with the largest misses on wide gaps. Their differences between two substrates under one metal beat predicting none, though for electrons only narrowly without the gaps of over 5 eV, but those between two metals on one substrate didn't: they were 0.44 eV off against 0.38, though 70% of those measured at 0.2 eV or more had the right sign. The works were compared with those of 62 pairs, mostly from liquid drops on ceramics or glass and then raised by 28% (the median by which the solid metals' calculated surface energies exceed their liquids' measured surface tensions), and were 0.76 J/m² too high on average, most of all on nitrides, SiC and diamond, and their differences were worse than predicting none (1.04 against 0.54 J/m²). The dipole is unchecked. Where two metals' barriers were calculated to differ by 0.65 eV or more, the measured difference was typically a third of that, so a ranking of metals is the calculation's, and may not hold in real contacts. The 25 electron barriers that were calculated at 0.6 eV or less, with 1.5 eV or more for holes, were 0.5 eV too low on average. About a fifth of the library was added after this comparison: most of its magnets, ordered alloys and semimetals, every crystal of over 24 atoms, and those with Pr, Nd or a noble gas. Eleven electron barriers with those metals, seven of them Cr's, were then 0.77 eV off, or 0.43 without Cr on BN, which was 2.2 eV too low. Three more were stopped unfinished.", "properties": {"electron barrier": {"bar": "missed, with an error in a change of substrate of 0.63 eV, against a bar of 0.40 and 1.31 for predicting no change", "least_change_taken_as_resolved": "0.65 eV"}, "hole barrier": {"bar": "missed, with an error in a change of substrate of 0.80 eV, against a bar of 0.40 and 1.71 for predicting no change", "least_change_taken_as_resolved": "0.8 eV"}}, "failed": {"a barrier's change between two metals on one substrate": "an error of 0.44 eV, against a bar of 0.40 and 0.38 for predicting no change", "work of separation": "an error in a change of 1.04 J/m², against a bar of 0.45 and 0.54 for predicting no change"}}, "known_limit": "Against measurements of liquid metals on crystals with a gap, this method's works of separation did worse than predicting no change. They are those of ideal, clean faces, and can be many times the measured ones, above all on diamond, SiC and nitrides.", "warnings": ["Nothing tests how far the two crystals would react in time, or whether this interface could be grown. Other faces, endings or oxygen contents can give very different values."], "substrate": {"formula": "ZnGeN2", "space_group": "Pna2_1", "lattice_lengths_A": [5.439, 6.42, 5.182], "face": "(100)", "cells_in_the_ending": 1, "outer_planes_before_relaxing": "ZnGeN₂, ZnGeN₂ at 1.0 Å, ZnGeN₂ at 2.8 Å", "on_the_relaxed_bare_face": "each element's outermost atom lies at a depth of 0.0 Å for N, 0.3 Å for Zn and 0.5 Å for Ge", "hse06_gap_eV": 3.26, "r2scan_rvv10_gap_without_spin_orbit_coupling_eV": 2.27, "spin_orbit_coupling_included": true, "bare_ionisation_energy_eV": 6.77, "bare_electron_affinity_eV": 3.5}, "film": {"formula": "TiSi", "space_group": "Pnma", "lattice_lengths_A": [6.5, 3.627, 4.988], "face": "(001)", "cells_in_the_ending": 1, "outer_planes_before_relaxing": "TiSi, TiSi at 1.2 Å, TiSi at 2.5 Å", "on_the_relaxed_bare_face": "each element's outermost atom lies at a depth of 0.0 Å for Si and 0.2 Å for Ti", "note": "The lattice lengths are the unstrained crystal's, and the bare levels the strained film's.", "bare_work_function_eV": 4.03}, "fit": "3 cells of TiSi(001) on 2 of ZnGeN₂(100), with [100] along [010], in 66.5 Å² and 172 atoms; the film is strained by −1.2% and −4.8% in the plane and +1.7% along its normal", "values": {"electron_barrier_eV": 1.34, "hole_barrier_eV": 1.93, "work_of_separation_J_per_m2": 2.41, "shortest_distance_across_A": 1.79, "interface_dipole_eV": -0.8}, "standard_errors": {}, "definitions": {"electron_barrier_eV": "The substrate's conduction edge less the Fermi level.", "hole_barrier_eV": "The Fermi level less the substrate's valence edge.", "work_of_separation_J_per_m2": "The energy to part the interface into two relaxed slabs, with the film still strained.", "shortest_distance_across_A": "The shortest distance between an atom of the substrate and one of the film.", "interface_dipole_eV": "How far joining raises the film's levels against the substrate's, from where a common vacuum level puts them."}, "search": ["the learned potential PET-MAD, with D3's dispersion, relaxed 32 placings, and has a work of separation of 2.49 J/m² for this one", "ZnGeN₂ ends, before relaxing and in one cell of its face, in ZnGeN₂, ZnGeN₂ at 1.0 Å, ZnGeN₂ at 2.8 Å", "TiSi ends, before relaxing and in one cell of its face, in TiSi, TiSi at 1.2 Å, TiSi at 2.5 Å"], "other_endings": [], "bonding": "shortest distance across 1.79 Å (Si–N, the film's atom first); contacts within 1.17 times their covalent radii and 0.7 Å of both atoms' shortest: Si–N 3.0 per nm² at 1.79–1.81 Å, Ti–N 3.0 per nm² at 2.08–2.16 Å, Si–Zn 1.5 per nm² at 2.44 Å, Ti–Ge 4.5 per nm² at 2.52–2.83 Å, Ti–Zn 1.5 per nm² at 3.15 Å", "structure": {"cell_A": [[0.0, 6.42, 0.0], [-10.364, 0.0, 0.0], [0.0, 0.0, 44.8]], "symbols": "N Zn Ge N N Ge Zn N N Zn Ge N N Ge Zn N N Zn Ge N N Ge Zn N N Zn Ge N N Ge Zn N N Zn Ge N N Ge Zn N N Zn Ge N N Ge Zn N N Zn Ge N N Ge Zn N N Zn Ge N N Ge Zn N N Zn Ge N N Ge Zn N N Zn Ge N N Ge Zn N N Zn Ge N N Ge Zn N N Zn Ge N N Ge Zn N N Zn Ge N N Ge Zn N N Zn Ge N N Ge Zn N Ti Si Si Ti Ti Si Si Ti Ti Si Si Ti Ti Si Si Ti Ti Si Si Ti Ti Si Si Ti Ti Si Si Ti Ti Si Si Ti Ti Si Si Ti Ti Si Si Ti Ti Si Si Ti Ti Si Si Ti Ti Si Si Ti Ti Si Si Ti Ti Si Si Ti", "substrate_atoms": 112, "positions_from_the_learned_potential_A": [[-4.63, 5.56, 7.11], [-2.77, 5.64, 7.4], [-2.71, 2.46, 7.6], [-4.45, 2.5, 7.37], [-1.83, 3.98, 7.96], [-10.32, 4.11, 7.99], [-5.18, 0.76, 8.01], [-2.01, 0.9, 8.2], [-4.64, 4.1, 9.85], [-2.61, 4.03, 9.99], [-2.6, 0.79, 10.02], [-4.45, 0.71, 10.04], [-1.85, 5.7, 10.75], [-10.34, 5.6, 10.79], [-5.17, 2.41, 10.83], [-2.03, 2.32, 10.91], [-4.62, 5.52, 12.58], [-2.59, 5.62, 12.65], [-2.59, 2.41, 12.69], [-4.45, 2.5, 12.75], [-1.86, 3.92, 13.47], [-0.0, 4.01, 13.53], [-5.18, 0.8, 13.56], [-2.03, 0.9, 13.64], [-4.62, 4.11, 15.3], [-2.59, 4.01, 15.37], [-2.59, 0.8, 15.41], [-4.45, 0.71, 15.47], [-1.86, 5.71, 16.19], [-0.0, 5.62, 16.24], [-5.18, 2.41, 16.28], [-2.03, 2.31, 16.36], [-4.62, 5.52, 18.02], [-2.59, 5.62, 18.09], [-2.59, 2.41, 18.13], [-4.45, 2.5, 18.19], [-1.86, 3.92, 18.91], [-0.0, 4.01, 18.96], [-5.18, 0.8, 19.0], [-2.03, 0.9, 19.08], [-4.61, 4.1, 20.72], [-2.59, 4.01, 20.81], [-2.59, 0.83, 20.86], [-4.45, 0.72, 20.9], [-1.86, 5.72, 21.62], [-10.36, 5.62, 21.62], [-5.18, 2.42, 21.73], [-2.03, 2.34, 21.85], [-4.61, 5.47, 23.4], [-2.59, 5.57, 23.51], [-2.59, 2.46, 23.64], [-4.46, 2.54, 23.64], [-1.72, 3.95, 24.43], [-10.17, 4.0, 24.39], [-5.02, 0.77, 24.36], [-2.13, 0.9, 24.55], [-9.81, 5.56, 7.11], [-7.95, 5.64, 7.4], [-7.89, 2.46, 7.6], [-9.63, 2.5, 7.37], [-7.01, 3.98, 7.96], [-5.14, 4.11, 7.99], [-10.36, 0.76, 8.01], [-7.19, 0.9, 8.2], [-9.82, 4.1, 9.85], [-7.79, 4.03, 9.99], [-7.78, 0.79, 10.02], [-9.63, 0.71, 10.04], [-7.03, 5.7, 10.75], [-5.16, 5.6, 10.79], [-10.35, 2.41, 10.83], [-7.21, 2.32, 10.91], [-9.8, 5.52, 12.58], [-7.77, 5.62, 12.65], [-7.77, 2.41, 12.69], [-9.63, 2.5, 12.75], [-7.04, 3.92, 13.47], [-5.18, 4.01, 13.53], [-10.36, 0.8, 13.56], [-7.21, 0.9, 13.64], [-9.8, 4.11, 15.3], [-7.77, 4.01, 15.37], [-7.77, 0.8, 15.41], [-9.63, 0.71, 15.47], [-7.04, 5.71, 16.19], [-5.18, 5.62, 16.24], [-10.36, 2.41, 16.28], [-7.21, 2.31, 16.36], [-9.8, 5.52, 18.02], [-7.77, 5.62, 18.09], [-7.77, 2.41, 18.13], [-9.63, 2.5, 18.19], [-7.04, 3.92, 18.91], [-5.18, 4.01, 18.96], [-10.36, 0.8, 19.0], [-7.21, 0.9, 19.08], [-9.8, 4.09, 20.72], [-7.76, 3.98, 20.82], [-7.77, 0.81, 20.84], [-9.63, 0.72, 20.88], [-7.03, 5.7, 21.59], [-5.17, 5.61, 21.65], [-10.36, 2.4, 21.71], [-7.21, 2.3, 21.83], [-9.77, 5.53, 23.36], [-7.75, 5.63, 23.46], [-7.76, 2.32, 23.62], [-9.63, 2.4, 23.62], [-7.17, 3.9, 24.41], [-5.23, 4.02, 24.52], [-0.11, 0.75, 24.37], [-7.07, 0.82, 24.48], [-1.27, 1.68, 37.59], [-3.0, 3.4, 37.69], [-3.0, 0.06, 36.76], [-1.27, 4.68, 36.44], [-3.0, 2.48, 35.21], [-1.27, 0.65, 35.16], [-1.27, 3.88, 34.04], [-3.0, 5.68, 33.97], [-1.27, 1.48, 32.71], [-3.0, 3.29, 32.61], [-3.0, 0.08, 31.54], [-1.27, 4.7, 31.43], [-2.99, 2.47, 30.17], [-1.27, 0.68, 30.11], [-1.29, 3.87, 28.98], [-2.99, 5.74, 28.87], [-1.2, 1.47, 27.73], [-3.04, 3.24, 27.46], [-2.85, 0.41, 26.14], [-1.36, 4.7, 26.37], [-4.72, 1.68, 37.59], [-6.45, 3.4, 37.69], [-6.45, 0.06, 36.76], [-4.72, 4.68, 36.44], [-6.45, 2.48, 35.21], [-4.72, 0.65, 35.16], [-4.72, 3.88, 34.04], [-6.45, 5.68, 33.97], [-4.72, 1.48, 32.71], [-6.45, 3.29, 32.61], [-6.45, 0.08, 31.54], [-4.72, 4.71, 31.45], [-6.46, 2.48, 30.17], [-4.73, 0.68, 30.11], [-4.72, 3.89, 29.03], [-6.45, 5.74, 28.87], [-4.74, 1.42, 27.69], [-6.39, 3.28, 27.47], [-6.69, 0.36, 26.19], [-4.67, 5.12, 26.69], [-8.18, 1.68, 37.59], [-9.9, 3.4, 37.69], [-9.91, 0.06, 36.76], [-8.18, 4.68, 36.44], [-9.91, 2.48, 35.21], [-8.18, 0.65, 35.16], [-8.18, 3.88, 34.04], [-9.9, 5.68, 33.97], [-8.18, 1.48, 32.71], [-9.9, 3.29, 32.61], [-9.9, 0.08, 31.54], [-8.18, 4.7, 31.44], [-9.9, 2.49, 30.16], [-8.18, 0.67, 30.12], [-8.16, 3.89, 28.98], [-9.91, 5.66, 28.98], [-8.21, 1.5, 27.79], [-9.9, 3.3, 27.46], [-9.84, 0.04, 26.61], [-8.09, 4.62, 26.24]], "relaxed_positions_A": [[-4.63, 5.56, 7.11], [-2.77, 5.64, 7.4], [-2.71, 2.46, 7.6], [-4.45, 2.5, 7.37], [-1.83, 3.98, 7.96], [-10.32, 4.11, 7.99], [-5.18, 0.76, 8.01], [-2.01, 0.9, 8.2], [-4.64, 4.1, 9.85], [-2.61, 4.03, 9.99], [-2.6, 0.79, 10.02], [-4.45, 0.71, 10.04], [-1.85, 5.7, 10.75], [-10.34, 5.6, 10.79], [-5.17, 2.41, 10.83], [-2.03, 2.32, 10.91], [-4.62, 5.52, 12.58], [-2.59, 5.62, 12.65], [-2.59, 2.41, 12.69], [-4.45, 2.5, 12.75], [-1.86, 3.92, 13.47], [-0.0, 4.01, 13.53], [-5.18, 0.8, 13.56], [-2.03, 0.9, 13.64], [-4.62, 4.11, 15.3], [-2.59, 4.01, 15.37], [-2.59, 0.8, 15.41], [-4.45, 0.71, 15.47], [-1.86, 5.71, 16.19], [-0.0, 5.62, 16.24], [-5.18, 2.41, 16.28], [-2.03, 2.31, 16.36], [-4.62, 5.52, 18.02], [-2.59, 5.62, 18.09], [-2.59, 2.41, 18.13], [-4.45, 2.5, 18.19], [-1.86, 3.92, 18.91], [-0.0, 4.01, 18.96], [-5.18, 0.8, 19.0], [-2.03, 0.9, 19.08], [-4.61, 4.11, 20.72], [-2.59, 4.02, 20.81], [-2.59, 0.84, 20.86], [-4.45, 0.74, 20.9], [-1.85, 5.73, 21.62], [-10.35, 5.62, 21.63], [-5.17, 2.43, 21.75], [-2.03, 2.34, 21.85], [-4.6, 5.5, 23.38], [-2.58, 5.58, 23.51], [-2.6, 2.48, 23.64], [-4.46, 2.56, 23.66], [-1.72, 3.95, 24.45], [-10.16, 4.01, 24.39], [-4.99, 0.78, 24.39], [-2.13, 0.91, 24.55], [-9.81, 5.56, 7.11], [-7.95, 5.64, 7.4], [-7.89, 2.46, 7.6], [-9.63, 2.5, 7.37], [-7.01, 3.98, 7.96], [-5.14, 4.11, 7.99], [-10.36, 0.76, 8.01], [-7.19, 0.9, 8.2], [-9.82, 4.1, 9.85], [-7.79, 4.03, 9.99], [-7.78, 0.79, 10.02], [-9.63, 0.71, 10.04], [-7.03, 5.7, 10.75], [-5.16, 5.6, 10.79], [-10.35, 2.41, 10.83], [-7.21, 2.32, 10.91], [-9.8, 5.52, 12.58], [-7.77, 5.62, 12.65], [-7.77, 2.41, 12.69], [-9.63, 2.5, 12.75], [-7.04, 3.92, 13.47], [-5.18, 4.01, 13.53], [-10.36, 0.8, 13.56], [-7.21, 0.9, 13.64], [-9.8, 4.11, 15.3], [-7.77, 4.01, 15.37], [-7.77, 0.8, 15.41], [-9.63, 0.71, 15.47], [-7.04, 5.71, 16.19], [-5.18, 5.62, 16.24], [-10.36, 2.41, 16.28], [-7.21, 2.31, 16.36], [-9.8, 5.52, 18.02], [-7.77, 5.62, 18.09], [-7.77, 2.41, 18.13], [-9.63, 2.5, 18.19], [-7.04, 3.92, 18.91], [-5.18, 4.01, 18.96], [-10.36, 0.8, 19.0], [-7.21, 0.9, 19.08], [-9.8, 4.1, 20.72], [-7.76, 3.99, 20.82], [-7.76, 0.82, 20.85], [-9.63, 0.72, 20.88], [-7.03, 5.71, 21.59], [-5.17, 5.62, 21.64], [-10.36, 2.41, 21.71], [-7.21, 2.31, 21.84], [-9.76, 5.54, 23.37], [-7.73, 5.64, 23.48], [-7.75, 2.35, 23.64], [-9.62, 2.41, 23.61], [-7.17, 3.93, 24.44], [-5.21, 4.07, 24.54], [-0.1, 0.77, 24.37], [-7.07, 0.85, 24.5], [-1.28, 1.63, 37.66], [-3.01, 3.35, 37.77], [-3.01, 0.01, 36.83], [-1.28, 4.64, 36.51], [-3.01, 2.43, 35.29], [-1.28, 0.61, 35.23], [-1.28, 3.83, 34.12], [-3.01, 5.63, 34.05], [-1.28, 1.43, 32.79], [-3.01, 3.24, 32.68], [-3.01, 0.03, 31.62], [-1.28, 4.65, 31.49], [-3.0, 2.44, 30.23], [-1.28, 0.62, 30.17], [-1.3, 3.83, 29.02], [-3.01, 5.67, 28.97], [-1.23, 1.41, 27.79], [-3.05, 3.23, 27.51], [-2.86, 0.38, 26.11], [-1.38, 4.69, 26.36], [-4.74, 1.63, 37.66], [-6.47, 3.35, 37.77], [-6.47, 0.01, 36.83], [-4.74, 4.64, 36.51], [-6.47, 2.43, 35.29], [-4.74, 0.61, 35.23], [-4.74, 3.83, 34.12], [-6.46, 5.63, 34.05], [-4.74, 1.43, 32.79], [-6.46, 3.24, 32.68], [-6.46, 0.03, 31.62], [-4.74, 4.66, 31.52], [-6.48, 2.45, 30.22], [-4.74, 0.63, 30.16], [-4.73, 3.84, 29.09], [-6.47, 5.67, 28.93], [-4.75, 1.38, 27.72], [-6.42, 3.24, 27.52], [-6.69, 0.34, 26.18], [-4.69, 5.14, 26.76], [-8.19, 1.63, 37.66], [-9.92, 3.35, 37.77], [-9.92, 0.01, 36.83], [-8.19, 4.64, 36.51], [-9.92, 2.43, 35.29], [-8.19, 0.61, 35.23], [-8.19, 3.83, 34.12], [-9.92, 5.63, 34.05], [-8.19, 1.43, 32.79], [-9.92, 3.24, 32.68], [-9.92, 0.03, 31.62], [-8.19, 4.65, 31.49], [-9.91, 2.45, 30.22], [-8.19, 0.61, 30.18], [-8.18, 3.84, 29.02], [-9.93, 5.61, 28.99], [-8.23, 1.44, 27.83], [-9.92, 3.25, 27.49], [-9.87, 0.01, 26.61], [-8.11, 4.6, 26.26]], "largest_force_eV_per_A": 0.073}, "run_times": ["structure search with the learned potential PET-MAD and D3 (172 atoms): 298 s on 16 vCPUs (AMD EPYC).", "r²SCAN+rVV10 potentials and edges of a bulk crystal in our DFT code (16 atoms): 10 s on 16 vCPUs (AMD EPYC).", "HSE06 band edges of a bulk crystal in our DFT code (16 atoms): 16 s on 16 vCPUs (AMD EPYC).", "r²SCAN+rVV10 relaxation of a slab in our DFT code, 3 runs (60 to 172 atoms): 61 to 441 s each on 16 vCPUs (AMD EPYC).", "r²SCAN+rVV10 single point of a slab in our DFT code (172 atoms): 355 s on 60 vCPUs (Intel Xeon).", "r²SCAN+rVV10 single point of a slab in our DFT code, 2 runs (60 to 112 atoms): 75 to 127 s each on 16 vCPUs (AMD EPYC)."]}